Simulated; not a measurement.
{"formula": "KBeScF6", "space_group": "P2_1/m", "property": "orbital make-up of the electronic states", "method": {"name": "r²SCAN, with Löwdin's projections of the states", "program": "our DFT code", "known_error": "In our tests on 61 crystals, our DFT code and VASP agreed within 0.05 eV on a centre and 1 point on a share nine times in ten, but another choice of orbitals often changes a share by 10 to 60% of itself, and typically moves a centre by 0.1 eV, or by 0.3 for an early metal's d and 0.7 for a metal's p."}, "notes": ["Our DFT code projects the states on free atoms' orbitals, made orthogonal by Löwdin's method, and our own script averages over energy, so counts and shares are approximate.", "A shell's centre is the mean energy of the middle 80% of its filled states, over all its element's atoms, and its marks are the means around their 10% and 90% points. Its count includes its share of the bonds, so a formally empty shell has one too.", "What a shell has below the lowest energy that is counted, as in the 2s bands of N, O and F, is left out, so its count can be short.", "Energies are from the valence-band top, and states are counted down to −12 eV, or −17 for K 3p. A shell may have gaps between its marks, so its centre is a mean and needn't be a level. Weight in a distant band can pull a mark far out, and the centre too.", "The shares of the highest filled and the lowest empty state are means over any states that are degenerate with them. Those within 0.3 eV can differ, since a flatter band nearby can outweigh that state.", "The rest of the states lies in shells that aren't named, such as most elements' outer s, or in no orbital, as between the atoms. Most metals' empty p shells aren't projected on, so their neighbours' counts and shares take in part of that weight.", "The d shell of Sc is wide enough to take in part of the neighbours' states, so its weight in the filled states can be too high.", "The remaining notes are on the crystal's structure and ground state.", "The gap of a halide in r²SCAN is typically 25 to 35% too narrow, by our tests."], "structure": {"cell": {"a": 6.322, "b": 5.476, "c": 6.654, "beta": 113.23}, "sites": [["K", "2e", 0.0648, 0.25, 0.2033], ["Be", "2e", 0.7666, 0.25, 0.54], ["Sc", "2e", 0.3954, 0.25, 0.8256], ["F", "2e", 0.5536, 0.25, 0.5942], ["F", "2e", 0.988, 0.25, 0.752], ["F", "4f", 0.2315, 0.5226, 0.6002], ["F", "4f", 0.3321, 0.4992, 0.0387]], "relaxed_in": "r²SCAN", "starting_structure": "a guess, made by putting other elements into another crystal's structure, and relaxing or resizing it with learned potentials"}, "values": {"filled_shells": {"K 3p": {"electrons_per_atom": 6.0, "centre_eV": -9.01, "lower_mark_eV": -9.1, "upper_mark_eV": -8.9}, "Sc 3d": {"electrons_per_atom": 1.0, "centre_eV": -2.37, "lower_mark_eV": -3.5, "upper_mark_eV": -0.9}, "F 2p": {"electrons_per_atom": 5.6, "centre_eV": -1.52, "lower_mark_eV": -3.4, "upper_mark_eV": -0.3}}, "shares_within_0.3_eV_of_the_valence_band_top_percent": {"F 2p": 99, "the rest": 1}, "shares_within_0.3_eV_of_the_conduction_band_bottom_percent": {"Sc 3d": 91, "F 2p": 6, "the rest": 2}, "shares_of_the_highest_filled_state_percent": {"F 2p": 99}, "shares_of_the_lowest_empty_state_percent": {"Sc 3d": 94, "F 2p": 2, "the rest": 3}}, "ground_state": {"method": "r²SCAN", "program": "our DFT code", "energy_above_hull_meV_per_atom": 0, "magnetic_order": "none"}, "notes_on_the_results": {"notes": ["The highest energy at which K 3p holds most of the states is −8.87 eV, and the next band begins 4.65 eV above that."]}, "run_times": {"this_property": ["Our DFT code, r²SCAN single point with density of states (18 atoms, 100 k-points, 900-point k-mesh for the density of states): 42 s on 16 vCPUs (Intel Xeon)."]}}